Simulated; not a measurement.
{"what": "One Ar atom of 35 eV hits Si(100)-(2×1), with one H on each dimer atom, along the normal, as an ion from a plasma would", "aimed_at": "a point 0.1 Å from the highest Si atom", "series": "Other records change one of the energy, the projectile, the angle, the aim and the surface.", "method": "Born–Oppenheimer dynamics on r²SCAN forces from plane-wave PAW DFT in VASP, at a cutoff of 400 eV, with the PAW files Si_GW, H_GW and Ar_GW, the Γ point, Gaussian smearing of 0.08 eV and no dipole correction. Our script moved the atoms by velocity Verlet, with a varying time step. The slab was relaxed in r²SCAN, to forces of 0.04 eV/Å, and starts at rest, with no thermal or zero-point motion. The Ar arrives as a neutral atom with 35 eV far from the surface, and stands for an ion that has been neutralised on its way in. The atoms at the slab's back are on weak springs, with friction and a mass of at least 16 daltons, so that they take up the shock as a deep solid would. Atoms over 6.1 Å to the side of the first contact have a weaker friction, which takes up what would have spread sideways, unless the projectile has touched them or they're off their sites. Spin-polarised states are tried as atoms come loose. They're also tried every 70 steps while a bond is broken. From 319 fs on, up to 32 more trials come every four steps while a recoil of B, C, N, O, S, Se, Mo or W that has been torn from its bonds has no moment, or has come back with a high spin (when a lower one is tried), and up to 20 of them every ten steps while a bond is broken and there's no spin. A torn recoil counts as loose. If a trial's state is lower, and the atom or group that gains the moment is loose, that gets the difference back as motion, having been pulled back by too high a state. Otherwise the difference is lost. Whatever comes clear of the slab is taken out of the cell, and its energy is corrected for the rest of its way by calculating it and the slab apart. The run ends 60 fs after the last atom had 1 eV or was on its way out, or at a limit of time or steps. It goes on for up to 510 fs after the hardest collision while a halogen, or a projectile heavier than He, is driven in and most of the energy is potential, since it may then rebound. If a bond has changed, an atom other than H is over 2 Å from its place, or the slab has gained or lost an atom, it's then relaxed with its back held, which is a sudden quench. Any fall to another spin state that VASP made by itself, between trials, counts in the total's error.", "surface": "The slab was cut from the bulk crystal, with 7 atomic layers and an H-capped back. The lowest 2 layers and their H are held. This is the flat monohydride, whereas a wafer that was last cleaned in HF is rougher and richer in H. For this impact it was repeated sideways, to 2 times the area and thickened by 2.7 Å of its crystal. The cell is Si₁₄₄H₄₈, over 236 Å², and 13.1 Å thick. Here only 64 atoms count as its back, and the rest are free.", "known_errors": "This is one trajectory, and no yield or mean. The first collision changes smoothly with the aim and the energy, but what leaves and what damage stays can change wholly with a shift of a few tenths of an Å, as a real surface's vibrations would bring. The surface is undamaged, where one under a plasma is soon disordered. The electrons stay in their ground state, so an ion's neutralisation energy and any heating of the electrons are left out. Along the part of its path that lies no more than 1 Å outside the slab, Lindhard and Scharff's formula puts the projectile's loss to them at 0.8 eV (2% of its energy), which is only a rough guide for so slow an atom. The usual cells' sizes and frictions were tested with the learned potential NEP89 and a ZBL repulsion, on 780 impacts of Ar at 25 to 75 eV on 13 surfaces, against cells of about 800 to 1,500 atoms, which for the amorphous ones were wider but no deeper. The projectile's fate was the same in 97%, and the energy that it kept differed by a mean 0.4% of the impact's. Where either cell lost an atom off its top, both lost as many in about 70%. The counts of broken bonds differed by 28% of their mean. This sort of impact hasn't been checked against measurements.", "doubts": ["Some of these results are doubtful; see the notes after them."], "depths": "Depths count down from the host's top, which is the highest atom of its own elements in the slab at rest, outside any loose molecule, and are negative above that. Bonds are judged by distance.", "first_atoms_near_the_line_of_flight_in_r²SCAN": [{"atom": "H", "depth_Å": -1.39, "off_the_line_by_Å": 0.58, "bonded_to": "1 Si", "its_shortest_bond_Å": 1.49, "Bader_charge_e": -0.62}, {"atom": "Si", "depth_Å": 0.01, "off_the_line_by_Å": 0.1, "bonded_to": "3 Si and 1 H", "its_shortest_bond_Å": 1.49, "Bader_charge_e": 0.57}, {"atom": "Si", "depth_Å": 1.22, "off_the_line_by_Å": 1.94, "bonded_to": "4 Si", "its_shortest_bond_Å": 2.35}, {"atom": "Si", "depth_Å": 4.03, "off_the_line_by_Å": 1.17, "bonded_to": "4 Si", "its_shortest_bond_Å": 2.33}], "outcome_in_r²SCAN": "The Ar is reflected, and keeps 1.25 eV (3.6% of its energy). Nothing else leaves within 452 fs. Once relaxed, atoms of the slab that have moved by over 1 Å: 2 Si and 1 H (the deepest began 1.2 Å beneath the host's top), of which 2 took a like atom's place. The furthest move is 10.45 Å. Bonds between its remaining atoms that are broken: 5 Si–Si and 1 Si–H. New ones: 5 Si–Si and 2 Si–H (1.56 to 2.43 Å).", "the_trajectory_in_r²SCAN": {"fs": 452, "steps": 400, "the_projectile's_greatest_depth_Å": -0.31, "its_closest_approaches_Å": {"H": 1.65, "Si": 1.49}, "falls_to_a_lower_electronic_state": ["0.32 eV at 83 fs", "0.02 eV at 381 fs"], "what_came_clear": [{"what": "Ar", "through": "the top", "clear_after_fs": 421, "kinetic_energy_far_away_eV": 1.25, "degrees_from_the_normal": 21, "turned_by_degrees": 159, "cost_of_the_rest_of_its_way_when_taken_out_eV": 0.0}], "greatest_kinetic_energy_of_one_of_the_slab's_atoms_eV": {"Si": {"in_the_trajectory": 22.42, "from_a_head-on_collision_of_two_free_atoms": 33.94}, "H": {"in_the_trajectory": 3.2, "from_a_head-on_collision_of_two_free_atoms": 3.36}}, "where_the_energy_is_at_the_end_eV": {"the_motion_of_all_that_left": 1.25, "the_motion_of_all_that_stayed": 6.17, "potential_energy": 16.19, "taken_up_by_friction": 10.85, "lost_in_changes_of_electronic_state": 0.34, "lost_by_the_total's_error": 0.19}, "some_steps": {"columns": ["fs", "the projectile's depth, Å", "its kinetic energy, eV", "its nearest atom, Å", "the slab's kinetic energy, eV", "the potential energy, eV"], "rows": [[1.0, -4.32, 35.0, "H 2.98", 0.0, 0.0], [6.0, -3.67, 34.87, "H 2.36", 0.0, 0.13], [11.0, -3.02, 33.91, "H 1.83", 0.08, 1.0], [16.1, -2.38, 30.51, "H 1.68", 1.39, 3.08], [21.5, -1.75, 26.06, "Si 1.85", 3.47, 5.44], [27.4, -1.17, 11.3, "Si 1.49", 8.72, 14.97], [28.1, -1.13, 9.26, "Si 1.49", 10.6, 15.14], [55.5, -0.56, 0.36, "H 2.59", 18.36, 16.21], [176.4, -0.34, 0.23, "H 2.98", 8.82, 21.68], [282.0, -1.29, 1.09, "H 2.52", 8.68, 17.89], [335.1, -2.34, 1.13, "H 2.67", 7.93, 17.41], [411.1, -4.03, 1.26, "H 3.22", 6.14, 17.23], [452.3, null, null, null, 6.18, 16.19]]}}, "the_hardest_collision": {"about": "The step with the greatest force on the projectile, before anything had left. Its potential energy counts from the slab at rest and the projectile far away, and is a single point in each method on r²SCAN's structures. ", "fs": 27.4, "depth_Å": -1.17, "nearest_atom": "Si", "distance_Å": 1.49, "r²SCAN_force_eV_per_Å": 44.0, "the_projectile's_kinetic_energy_eV": 11.3, "potential_energy_eV": {"r²SCAN": 14.97, "r²SCAN+rVV10": 14.8, "PBEsol": 14.2, "RPBE": 15.4, "HSE06": 15.07}, "the_methods'_spread": "1.20 eV, which is 3% of the impact's energy"}, "afterwards": {"about": "The slab was relaxed in r²SCAN to forces of 0.07 eV/Å, which can leave a few tenths of an eV of strain. The lasting energy is that of this slab, and of each atom or group that was taken out, relaxed and at rest, over the untouched slab's and the free projectile's. The other methods' are single points on r²SCAN's structures. One k-point couples the damage to its periodic images, so each method's value includes +0.03 eV, by which a shifted 2×2 mesh changes r²SCAN's on the same structures.", "methods_on_its_sign": "they agree", "starting_places_with_no_like_atom_within_1_Å": "1 H", "the_furthest_moves_of_over_1_Å": ["H from -0.47 0.34 1.39 to -0.77 -3.41 -8.35", "Si from -1.88 -0.96 -1.22 to -0.16 0.05 0.31", "Si from -0.09 -0.03 -0.01 to -1.76 -0.91 -1.15"]}, "starting_structure": {"about": "36 atoms at and beneath the first contact, relaxed in r²SCAN. All places are in Cartesian Å, with x and y from the aim, and z from the host's top. The line of flight crosses x = y = 0 at z = -0.01.", "cell": [[10.872, 10.872, 0.0], [-10.872, 10.872, 0.0], [0.0, 0.0, 27.1]], "r²SCAN_gap_on_these_k-points_eV": 1.33, "atoms": ["H -0.47 0.34 1.39", "H 1.98 -2.11 1.40", "H 2.25 3.06 1.39", "H -3.19 -2.38 1.39", "H 4.70 0.61 1.40", "H -3.45 3.32 1.40", "H -0.73 -4.83 1.40", "Si 1.61 -1.74 0.00", "Si 4.33 0.98 0.00", "Si -1.11 -4.45 0.00", "Si -3.83 3.70 0.00", "Si -0.09 -0.03 -0.01", "Si 2.62 2.68 -0.01", "Si -2.81 -2.75 -0.01", "Si 3.40 -0.81 -1.21", "Si 0.68 -3.53 -1.21", "Si -2.04 4.63 -1.21", "Si -4.75 1.91 -1.21", "Si 0.84 1.75 -1.22", "Si -1.88 -0.96 -1.22", "Si 3.55 4.47 -1.22", "Si -4.60 -3.68 -1.22", "Si -0.60 3.19 -2.45", "Si -3.32 0.47 -2.45", "Si 4.83 -2.24 -2.45", "Si 2.11 -4.96 -2.45", "Si 2.12 0.47 -2.71", "Si -0.60 -2.25 -2.71", "Si -1.96 1.83 -3.84", "Si 0.76 4.55 -3.84", "Si -4.68 -0.89 -3.84", "Si 0.76 -0.89 -4.03", "Si 3.48 1.83 -4.03", "Si -1.95 -3.61 -4.03", "Si -0.63 0.50 -5.29", "Si 2.15 -2.28 -5.30"]}, "notes_on_the_results": {"doubts": ["The run reached its limit of steps at 452 fs, so more might yet have happened."]}, "run_times": ["r²SCAN relaxation in VASP (192 atoms): 1,666 s on 32 vCPUs (AMD EPYC).", "single points of a free atom or molecule in VASP, in several spin states (r²SCAN) (1 atoms): 32 s on 16 vCPUs (AMD EPYC).", "a leg of a r²SCAN trajectory in VASP, 10 runs (193 atoms): 5,341 to 7,886 s each on 32 vCPUs (AMD EPYC, Intel Xeon).", "single points in VASP (r²SCAN, r²SCAN+rVV10, PBEsol, RPBE), 3 runs (192 to 193 atoms): 317 to 608 s each on 32 vCPUs (AMD EPYC, Intel Xeon).", "single points of a free atom or molecule in VASP, in several spin states (r²SCAN, r²SCAN+rVV10, PBEsol, RPBE) (1 atoms): 54 s on 16 vCPUs (AMD EPYC).", "r²SCAN relaxation in VASP, after an impact (192 atoms): 3,635 s on 32 vCPUs (AMD EPYC).", "single point in VASP (r²SCAN), 2 runs (192 atoms): 576 to 583 s each on 32 vCPUs (AMD EPYC, Intel Xeon).", "r²SCAN single point in VASP, with Bader's charges by critic2 (192 atoms): 299 s on 32 vCPUs (Intel Xeon).", "single points in VASP (r²SCAN, HSE06), 2 runs (192 to 193 atoms): 1,523 to 1,610 s each on 32 vCPUs (Intel Xeon).", "single points of a free atom or molecule in VASP, in several spin states (r²SCAN, HSE06) (1 atoms): 52 s on 16 vCPUs (AMD EPYC)."]}